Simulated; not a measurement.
{"material": "F-43m AlP(110) on Fm-3m RbCl(100)", "family": "junctions of semiconductors and insulators", "design": {"substrate": "RbCl", "film": "AlP", "fit": 1}, "method": "One abrupt interface between two stoichiometric slabs in vacuum, at 0 K, with the film strained to the substrate. Indices are on the axes of each space group's standard setting. Each crystal was relaxed beforehand in r²SCAN+rVV10 in VASP. The learned potential PET-MAD ranked its faces and endings, and with D3 chose the arrangement, and but for magnetic metals and some other magnets set the film's thinning and inner displacements and each slab's far face, which DFT holds as they are. r²SCAN+rVV10 in our DFT code (PAW, 480 eV, dipole correction) relaxed up to 6 Å on each side of the interface, and the same atoms of each slab alone, for up to three pairs of endings. The values are those of the pair with the highest work of separation less the cost of its two cuts, which is the potential's less what the bare slabs gain in DFT. Band edges are those of the unstrained bulk crystals in HSE06, plus any spin–orbit shift from r²SCAN in VASP, lined up by the atoms' potentials in each slab's middle, and followed to the interface along any field there.", "check_against_measurements": {"summary": "The valence offsets were compared with published measurements on 103 pairs, whatever face was measured, and the conduction offsets on 40, many of them derived from measured gaps. They were 0.91 and 0.93 eV off (root mean square). Half of the valence offsets were within 0.38 eV, but 19 missed by over 1 eV, and the worst by 3.9 eV. Sorted afterwards, those with a face that is said to be made neutral by a partly filled plane, or with a warning of a field, did no better than predicting no change, and those with a gap of over 6 eV were about 1.2 eV off. The work and the dipole are unchecked. About a fifth of the library was added after this comparison: most of its magnets, ordered alloys and semimetals, every crystal of over 24 atoms, and those with Pr, Nd or a noble gas.", "properties": {"valence offset": {"bar": "missed, with a mean error in a change of 0.92 eV, against a bar of 0.35 and 1.76 for predicting no change", "least_change_taken_as_resolved": "0.95 eV"}, "conduction offset": {"bar": "missed, with a mean error in a change of 0.70 eV, against a bar of 0.35 and 1.42 for predicting no change", "least_change_taken_as_resolved": "0.95 eV"}}}, "known_limit": "Our DFT code often warns that a k-mesh, which is shifted off Γ, lacks the crystal's symmetry. For 107 bulk crystals with that warning, the HSE06 gaps were within 0.1 eV of VASP's. Its effect on the slabs is untested.", "warnings": ["Nothing tests how far the two crystals would react in time, or whether this interface could be grown. Other faces, endings or oxygen contents can give very different values."], "caution": "Some of these results are doubtful; see the notes after them.", "substrate": {"formula": "RbCl", "space_group": "Fm-3m", "lattice_lengths_A": [6.553, 6.553, 6.553], "face": "(100)", "cells_in_the_ending": 1, "outer_planes_before_relaxing": "RbCl, RbCl at 3.3 Å", "on_the_relaxed_bare_face": "each element's outermost atom lies at a depth of 0.0 Å for Cl and 0.0 Å for Rb", "hse06_gap_eV": 6.29, "r2scan_rvv10_gap_without_spin_orbit_coupling_eV": 5.52, "spin_orbit_coupling_included": true, "bare_ionisation_energy_eV": 6.94, "bare_electron_affinity_eV": 0.65}, "film": {"formula": "AlP", "space_group": "F-43m", "lattice_lengths_A": [5.464, 5.464, 5.464], "face": "(110)", "cells_in_the_ending": 1, "outer_planes_before_relaxing": "AlP, AlP at 1.9 Å", "on_the_relaxed_bare_face": "each element's outermost atom lies at a depth of 0.0 Å for P and 0.6 Å for Al", "note": "The lattice lengths are the unstrained crystal's, and the bare levels the strained film's.", "hse06_gap_eV": 2.27, "r2scan_rvv10_gap_without_spin_orbit_coupling_eV": 1.86, "spin_orbit_coupling_included": false, "bare_ionisation_energy_eV": 6.34, "bare_electron_affinity_eV": 4.08}, "fit": "6 cells of AlP(110) on 6 of RbCl(100), with [1-1-1] along [011], in 128.8 Å² and 192 atoms; the film is strained by +3.9% and −2.1% in the plane and −0.5% along its normal", "values": {"valence_offset_eV": 2.49, "conduction_offset_eV": -1.54, "work_of_separation_J_per_m2": 0.31, "shortest_distance_across_A": 2.3, "interface_dipole_eV": 1.88, "alignment": "straddling (type I), with the lower conduction edge in AlP and the higher valence edge in AlP"}, "standard_errors": {}, "definitions": {"valence_offset_eV": "The film's valence edge less the substrate's.", "conduction_offset_eV": "The film's conduction edge less the substrate's.", "work_of_separation_J_per_m2": "The energy to part the interface into two relaxed slabs, with the film still strained.", "shortest_distance_across_A": "The shortest distance between an atom of the substrate and one of the film.", "interface_dipole_eV": "How far joining raises the film's levels against the substrate's, from where a common vacuum level puts them."}, "search": ["the learned potential PET-MAD, with D3's dispersion, relaxed 32 placings, and has a work of separation of 0.31 J/m² for this one", "RbCl ends, before relaxing and in one cell of its face, in RbCl, RbCl at 3.3 Å", "AlP ends, before relaxing and in one cell of its face, in AlP, AlP at 1.9 Å"], "other_endings": [], "bonding": "shortest distance across 2.30 Å (Al–Cl, the film's atom first); contacts within 1.17 times their covalent radii and 0.7 Å of both atoms' shortest: Al–Cl 1.6 per nm² at 2.30 Å, P–Rb 4.7 per nm² at 3.44–3.68 Å, Al–Rb 0.8 per nm² at 3.71 Å", "structure": {"cell_A": [[9.268, 0.0, 0.0], [0.0, 13.902, 0.0], [0.0, 0.0, 50.4]], "symbols": "Rb Cl Rb Cl Rb Cl Rb Cl Rb Cl Rb Cl Rb Cl Rb Cl Rb Cl Rb Cl Rb Cl Rb Cl Rb Cl Rb Cl Rb Cl Rb Cl Rb Cl Rb Cl Rb Cl Rb Cl Rb Cl Rb Cl Rb Cl Rb Cl Rb Cl Rb Cl Rb Cl Rb Cl Rb Cl Rb Cl Rb Cl Rb Cl Rb Cl Rb Cl Rb Cl Rb Cl Al P Al P Al P Al P Al P Al P Al P Al P Al P Al P Al P Al P Al P Al P Al P Al P Al P Al P Al P Al P Al P Al P Al P Al P Al P Al P Al P Al P Al P Al P Al P Al P Al P Al P Al P Al P Al P Al P Al P Al P Al P Al P Al P Al P Al P Al P Al P Al P Al P Al P Al P Al P Al P Al P Al P Al P Al P Al P Al P Al P", "substrate_atoms": 72, "positions_from_the_learned_potential_A": [[2.31, 2.32, 6.58], [9.26, 0.0, 6.58], [0.01, 0.01, 9.84], [2.32, 2.32, 9.83], [2.32, 2.32, 13.12], [0.0, 0.0, 13.12], [0.0, 0.0, 16.4], [2.32, 2.32, 16.4], [2.34, 2.26, 19.65], [9.21, 0.03, 19.68], [0.05, 13.79, 22.97], [2.3, 2.24, 22.76], [2.31, 6.95, 6.58], [9.26, 4.64, 6.58], [0.01, 4.64, 9.84], [2.32, 6.96, 9.83], [2.32, 6.95, 13.12], [0.0, 4.63, 13.12], [0.0, 4.63, 16.4], [2.32, 6.95, 16.4], [2.32, 6.89, 19.62], [0.02, 4.58, 19.9], [0.07, 4.49, 23.56], [2.87, 6.97, 24.4], [2.31, 11.59, 6.58], [9.26, 9.27, 6.58], [0.01, 9.28, 9.84], [2.32, 11.59, 9.83], [2.32, 11.58, 13.12], [0.0, 9.27, 13.12], [0.0, 9.27, 16.4], [2.32, 11.58, 16.4], [2.33, 11.61, 19.64], [0.08, 9.2, 19.71], [9.26, 9.26, 23.14], [2.27, 11.53, 22.76], [6.95, 2.32, 6.58], [4.63, 0.0, 6.58], [4.64, 0.01, 9.84], [6.95, 2.32, 9.83], [6.95, 2.32, 13.12], [4.63, 0.0, 13.12], [4.63, 0.0, 16.4], [6.95, 2.32, 16.4], [6.95, 2.33, 19.61], [4.71, 0.01, 19.77], [4.55, 13.7, 23.3], [6.45, 2.33, 24.56], [6.95, 6.95, 6.58], [4.63, 4.64, 6.58], [4.64, 4.64, 9.84], [6.95, 6.96, 9.83], [6.95, 6.95, 13.12], [4.63, 4.63, 13.12], [4.63, 4.63, 16.4], [6.95, 6.95, 16.4], [6.99, 6.93, 19.65], [4.64, 4.62, 19.77], [4.65, 4.63, 23.16], [7.08, 6.86, 22.76], [6.95, 11.59, 6.58], [4.63, 9.27, 6.58], [4.64, 9.28, 9.84], [6.95, 11.59, 9.83], [6.95, 11.58, 13.12], [4.63, 9.27, 13.12], [4.63, 9.27, 16.4], [6.95, 11.58, 16.4], [6.97, 11.51, 19.62], [4.59, 9.19, 19.72], [4.77, 9.35, 23.04], [7.03, 11.56, 22.74], [8.52, 9.23, 43.22], [6.32, 8.97, 43.82], [5.65, 10.04, 41.82], [0.22, 7.7, 41.74], [8.75, 8.9, 39.81], [6.39, 8.88, 39.84], [5.67, 10.05, 37.91], [0.23, 7.71, 37.91], [8.76, 8.89, 35.99], [6.41, 8.86, 35.99], [5.67, 10.05, 34.07], [0.23, 7.71, 34.07], [8.76, 8.89, 32.14], [6.41, 8.86, 32.15], [5.65, 10.05, 30.26], [0.22, 7.72, 30.23], [8.74, 8.89, 28.28], [6.39, 8.84, 28.35], [5.42, 10.38, 26.91], [0.1, 7.83, 26.31], [8.52, 2.27, 43.22], [6.32, 2.02, 43.82], [5.65, 3.09, 41.82], [0.22, 0.75, 41.74], [8.75, 1.95, 39.81], [6.39, 1.93, 39.84], [5.67, 3.1, 37.91], [0.23, 0.75, 37.91], [8.76, 1.94, 35.99], [6.41, 1.91, 35.99], [5.67, 3.1, 34.07], [0.23, 0.75, 34.07], [8.76, 1.94, 32.14], [6.41, 1.91, 32.15], [5.66, 3.11, 30.24], [0.22, 0.78, 30.21], [8.73, 1.95, 28.26], [6.39, 1.92, 28.31], [5.61, 3.22, 26.5], [0.17, 0.85, 26.27], [2.34, 11.54, 43.22], [0.14, 11.28, 43.82], [8.74, 12.36, 41.82], [3.31, 10.02, 41.74], [2.57, 11.22, 39.81], [0.21, 11.2, 39.84], [8.76, 12.36, 37.91], [3.32, 10.02, 37.91], [2.58, 11.21, 35.99], [0.23, 11.18, 35.99], [8.76, 12.36, 34.07], [3.32, 10.02, 34.07], [2.58, 11.21, 32.14], [0.23, 11.18, 32.15], [8.75, 12.39, 30.26], [3.3, 10.04, 30.21], [2.57, 11.18, 28.23], [0.23, 11.18, 28.34], [8.51, 12.71, 26.9], [3.25, 10.11, 26.24], [2.34, 4.59, 43.22], [0.14, 4.33, 43.82], [8.74, 5.41, 41.82], [3.31, 3.07, 41.74], [2.57, 4.27, 39.81], [0.21, 4.25, 39.84], [8.76, 5.41, 37.91], [3.32, 3.07, 37.91], [2.58, 4.26, 35.99], [0.23, 4.23, 35.99], [8.76, 5.41, 34.07], [3.32, 3.07, 34.07], [2.58, 4.26, 32.14], [0.23, 4.23, 32.15], [8.75, 5.42, 30.25], [3.31, 3.09, 30.21], [2.61, 4.26, 28.23], [0.25, 4.23, 28.31], [8.46, 5.8, 26.94], [3.26, 3.17, 26.25], [5.43, 13.86, 43.22], [3.23, 13.6, 43.82], [2.56, 0.77, 41.82], [6.4, 12.34, 41.74], [5.66, 13.54, 39.81], [3.3, 13.52, 39.84], [2.58, 0.78, 37.91], [6.41, 12.34, 37.91], [5.67, 13.52, 35.99], [3.32, 13.5, 35.99], [2.58, 0.78, 34.07], [6.41, 12.34, 34.07], [5.67, 13.52, 32.14], [3.32, 13.5, 32.15], [2.58, 0.8, 30.25], [6.4, 12.35, 30.22], [5.67, 13.54, 28.27], [3.32, 13.48, 28.33], [2.38, 1.14, 26.87], [6.32, 12.43, 26.27], [5.43, 6.91, 43.22], [3.23, 6.65, 43.82], [2.56, 7.73, 41.82], [6.4, 5.39, 41.74], [5.66, 6.59, 39.81], [3.3, 6.57, 39.84], [2.58, 7.73, 37.91], [6.41, 5.39, 37.91], [5.67, 6.57, 35.99], [3.32, 6.55, 35.99], [2.58, 7.73, 34.07], [6.41, 5.39, 34.07], [5.67, 6.57, 32.14], [3.32, 6.55, 32.15], [2.57, 7.73, 30.21], [6.39, 5.41, 30.21], [5.62, 6.54, 28.24], [3.28, 6.56, 28.26], [2.44, 7.88, 26.47], [6.31, 5.46, 26.26]], "relaxed_positions_A": [[2.31, 2.32, 6.58], [9.26, 0.0, 6.58], [0.01, 0.01, 9.84], [2.32, 2.32, 9.83], [2.32, 2.32, 13.12], [0.0, 0.0, 13.12], [0.0, 0.0, 16.4], [2.32, 2.32, 16.4], [2.34, 2.26, 19.65], [9.22, 0.02, 19.66], [0.07, 13.8, 22.96], [2.3, 2.25, 22.75], [2.31, 6.95, 6.58], [9.26, 4.64, 6.58], [0.01, 4.64, 9.84], [2.32, 6.96, 9.83], [2.32, 6.95, 13.12], [0.0, 4.63, 13.12], [0.0, 4.63, 16.4], [2.32, 6.95, 16.4], [2.31, 6.9, 19.64], [0.03, 4.58, 19.85], [0.07, 4.49, 23.57], [2.84, 7.0, 24.37], [2.31, 11.59, 6.58], [9.26, 9.27, 6.58], [0.01, 9.28, 9.84], [2.32, 11.59, 9.83], [2.32, 11.58, 13.12], [0.0, 9.27, 13.12], [0.0, 9.27, 16.4], [2.32, 11.58, 16.4], [2.34, 11.6, 19.64], [0.07, 9.21, 19.69], [9.26, 9.26, 23.14], [2.29, 11.51, 22.75], [6.95, 2.32, 6.58], [4.63, 0.0, 6.58], [4.64, 0.01, 9.84], [6.95, 2.32, 9.83], [6.95, 2.32, 13.12], [4.63, 0.0, 13.12], [4.63, 0.0, 16.4], [6.95, 2.32, 16.4], [6.95, 2.33, 19.63], [4.71, 0.01, 19.75], [4.56, 13.7, 23.31], [6.45, 2.34, 24.54], [6.95, 6.95, 6.58], [4.63, 4.64, 6.58], [4.64, 4.64, 9.84], [6.95, 6.96, 9.83], [6.95, 6.95, 13.12], [4.63, 4.63, 13.12], [4.63, 4.63, 16.4], [6.95, 6.95, 16.4], [6.99, 6.93, 19.65], [4.64, 4.62, 19.75], [4.64, 4.65, 23.16], [7.09, 6.84, 22.75], [6.95, 11.59, 6.58], [4.63, 9.27, 6.58], [4.64, 9.28, 9.84], [6.95, 11.59, 9.83], [6.95, 11.58, 13.12], [4.63, 9.27, 13.12], [4.63, 9.27, 16.4], [6.95, 11.58, 16.4], [6.97, 11.51, 19.63], [4.6, 9.19, 19.7], [4.78, 9.33, 23.04], [7.03, 11.57, 22.75], [8.51, 9.23, 43.23], [6.31, 8.98, 43.84], [5.64, 10.05, 41.83], [0.21, 7.71, 41.75], [8.74, 8.91, 39.82], [6.38, 8.89, 39.85], [5.66, 10.06, 37.92], [0.22, 7.71, 37.92], [8.75, 8.9, 36.0], [6.4, 8.87, 36.0], [5.66, 10.06, 34.08], [0.22, 7.71, 34.08], [8.75, 8.9, 32.16], [6.4, 8.87, 32.16], [5.64, 10.06, 30.26], [0.21, 7.72, 30.23], [8.73, 8.89, 28.29], [6.38, 8.84, 28.35], [5.43, 10.38, 26.9], [0.09, 7.83, 26.3], [8.51, 2.28, 43.23], [6.31, 2.02, 43.84], [5.64, 3.1, 41.83], [0.21, 0.76, 41.75], [8.74, 1.96, 39.82], [6.38, 1.94, 39.85], [5.66, 3.11, 37.92], [0.22, 0.76, 37.92], [8.75, 1.95, 36.0], [6.4, 1.92, 36.0], [5.66, 3.11, 34.08], [0.22, 0.76, 34.08], [8.75, 1.95, 32.16], [6.4, 1.92, 32.16], [5.66, 3.12, 30.24], [0.21, 0.79, 30.22], [8.73, 1.95, 28.25], [6.39, 1.92, 28.31], [5.61, 3.22, 26.49], [0.17, 0.84, 26.27], [2.33, 11.55, 43.23], [0.13, 11.29, 43.84], [8.73, 12.37, 41.83], [3.3, 10.03, 41.75], [2.56, 11.23, 39.82], [0.2, 11.21, 39.85], [8.75, 12.37, 37.92], [3.31, 10.03, 37.92], [2.57, 11.22, 36.0], [0.22, 11.19, 36.0], [8.75, 12.37, 34.08], [3.31, 10.03, 34.08], [2.57, 11.22, 32.16], [0.22, 11.19, 32.16], [8.75, 12.39, 30.27], [3.29, 10.05, 30.22], [2.58, 11.18, 28.23], [0.23, 11.18, 28.34], [8.52, 12.7, 26.9], [3.25, 10.11, 26.23], [2.33, 4.6, 43.23], [0.13, 4.34, 43.84], [8.73, 5.42, 41.83], [3.3, 3.08, 41.75], [2.56, 4.28, 39.82], [0.2, 4.26, 39.85], [8.75, 5.42, 37.92], [3.31, 3.08, 37.92], [2.57, 4.26, 36.0], [0.22, 4.24, 36.0], [8.75, 5.42, 34.08], [3.31, 3.08, 34.08], [2.57, 4.26, 32.16], [0.22, 4.24, 32.16], [8.74, 5.42, 30.25], [3.3, 3.1, 30.22], [2.61, 4.26, 28.23], [0.24, 4.23, 28.31], [8.46, 5.8, 26.93], [3.26, 3.17, 26.24], [5.42, 13.87, 43.23], [3.22, 13.61, 43.84], [2.55, 0.78, 41.83], [6.39, 12.35, 41.75], [5.65, 13.55, 39.82], [3.29, 13.53, 39.85], [2.57, 0.79, 37.92], [6.4, 12.35, 37.92], [5.66, 13.53, 36.0], [3.31, 13.51, 36.0], [2.57, 0.79, 34.08], [6.4, 12.35, 34.08], [5.66, 13.53, 32.16], [3.31, 13.51, 32.16], [2.57, 0.8, 30.25], [6.39, 12.36, 30.23], [5.67, 13.54, 28.27], [3.32, 13.49, 28.32], [2.38, 1.14, 26.86], [6.32, 12.44, 26.27], [5.42, 6.92, 43.23], [3.22, 6.66, 43.84], [2.55, 7.73, 41.83], [6.39, 5.39, 41.75], [5.65, 6.59, 39.82], [3.29, 6.58, 39.85], [2.57, 7.74, 37.92], [6.4, 5.4, 37.92], [5.66, 6.58, 36.0], [3.31, 6.56, 36.0], [2.57, 7.74, 34.08], [6.4, 5.4, 34.08], [5.66, 6.58, 32.16], [3.31, 6.56, 32.16], [2.57, 7.73, 30.22], [6.38, 5.42, 30.22], [5.62, 6.54, 28.23], [3.27, 6.57, 28.25], [2.43, 7.88, 26.46], [6.31, 5.47, 26.25]], "largest_force_eV_per_A": 0.021}, "notes_on_the_results": {"warnings": ["The joined cell has rearranged, moving an atom of Cl in RbCl by 1.7 Å, and another search could end elsewhere."]}, "run_times": ["structure search with the learned potential PET-MAD and D3 (192 atoms): 226 s on 16 vCPUs (Intel Xeon).", "r²SCAN+rVV10 potentials and edges of a bulk crystal in our DFT code, 2 runs (2 atoms): 4 to 12 s each on 16 vCPUs (AMD EPYC).", "HSE06 band edges of a bulk crystal in our DFT code, 2 runs (2 atoms): 4 to 5 s each on 16 vCPUs (AMD EPYC).", "r²SCAN+rVV10 relaxation of a slab in our DFT code, 3 runs (72 to 192 atoms): 74 to 444 s each on 16 vCPUs (Intel Xeon).", "r²SCAN+rVV10 single point of a slab in our DFT code, 3 runs (72 to 192 atoms): 30 to 203 s each on 16 vCPUs (Intel Xeon)."]}